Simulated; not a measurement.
{"series": "Reactions with CH3OH in the gas: protolysis, by its H–CH3O, at a precursor's MeCp", "what_changes": "the precursor, which may be a fragment of one or the product of its earlier exchanges, and may never have been made", "about": "These values are gathered from the members' own records, and the series may have further members that aren't given here. A pair of members is compared in the methods that have both. The methods disagree on it if two put it in opposite orders, each by more than any stated margin, and it's otherwise too close to tell if one is within that margin. Signs are counted likewise. A percentage is null where the mean size is within the margin. Agreement between methods doesn't show that they're right.", "quantities": [{"quantity": "the reaction's enthalpy at 298 K, in kJ/mol", "methods_and_checks": ["Single points in def2-TZVPD in PySCF, on ωB97X-D3(BJ) structures (or in a few cases ωB97X-V's) that the learned potential OrbMol-v2 proposed, with harmonic thermal terms. Each is one reaction of free molecules in the gas, which was listed by rule, and the pair may react faster in another way. Against measurements on small molecules, ωB97M-V missed three of our five marks. Its reaction enthalpies are off by 7 kJ/mol on average (8%) in 27 cases with no transition metal, which passed, and by 20 (24%) in 14 with one, which missed. Its 16 rates of abstraction are off threefold on average, which passed. Its 12 other rates are off twentyfold, and their changes between like cases by 106%, which missed. The worst are its only two of transition metals: Ti(NMe2)4 with NH3 is ten million times too slow, for no known reason, and Fe(CO)4 with H2, which changes spin, 20,000 times too fast. Its 20 activation energies are off by 7 kJ/mol (42%), which missed. In that order CCSD(T), which lacks that Ti case, is off by 6%, 16%, elevenfold, eightfold and 21%. Four more cases have no calculated rate. Nearly all the rates are of silanes and germanes, and none is of Mo, W, Ru, Rh or Ir, nor of an exchange between centres, a silylation, an addition to an oxo or a transfer of O."], "members": [{"member": "Ir(MeCp)(chd) + CH3OH → Ir(CH3O)(chd) + MeCpH (MeCp is methylcyclopentadienyl, C6H7) (chd is 1,3-cyclohexadiene, C6H8)", "ωB97M-V": 179.7, "PW6B95-D3(BJ)": 172.5, "PBE0-D3(BJ)": 172.7, "r²SCAN-D4": 148.5}, {"member": "Ir(MeCp)(cod) + CH3OH → Ir(CH3O)(cod) + MeCpH (MeCp is methylcyclopentadienyl, C6H7) (cod is 1,5-cyclooctadiene, C8H12)", "note": "Its own record has doubts.", "ωB97M-V": 195.6, "PW6B95-D3(BJ)": 186.7, "PBE0-D3(BJ)": 187.5, "r²SCAN-D4": 166.1}, {"member": "Pt(MeCp)(CH3)3 + CH3OH → Pt(CH3O)(CH3)3 + MeCpH (MeCp is methylcyclopentadienyl, C6H7)", "ωB97M-V": 152.0, "PW6B95-D3(BJ)": 147.8, "PBE0-D3(BJ)": 146.1, "r²SCAN-D4": 127.8}, {"member": "Rh(MeCp)(chd) + CH3OH → Rh(CH3O)(chd) + MeCpH (MeCp is methylcyclopentadienyl, C6H7) (chd is 1,3-cyclohexadiene, C6H8)", "ωB97M-V": 180.7, "PW6B95-D3(BJ)": 176.0, "PBE0-D3(BJ)": 173.6, "r²SCAN-D4": 157.8}, {"member": "Ru(MeCp)2 + CH3OH → Ru(CH3O)(MeCp) + MeCpH (MeCp is methylcyclopentadienyl, C6H7)", "ωB97M-V": 256.7, "PW6B95-D3(BJ)": 255.9, "PBE0-D3(BJ)": 254.5, "r²SCAN-D4": 234.8}, {"member": "Sc(MeCp)3 + CH3OH → Sc(CH3O)(MeCp)2 + MeCpH (MeCp is methylcyclopentadienyl, C6H7)", "note": "Its own record has doubts.", "ωB97M-V": -48.5, "PW6B95-D3(BJ)": -33.6, "PBE0-D3(BJ)": -46.6, "r²SCAN-D4": -55.2}], "agreement": {"margin": 4.0, "all methods": {"on_each_member's_sign": {"agree": 6, "disagree": 0}, "on_each_pair's_order": {"agree": 14, "disagree": 0, "too_close_to_tell": 1}}, "PW6B95-D3(BJ) against ωB97M-V": {"on_each_member's_sign": {"agree": 6, "disagree": 0}, "on_each_pair's_order": {"agree": 14, "disagree": 0, "too_close_to_tell": 1}, "mean_difference": -1.82, "mean_absolute_difference_as_percent_of_the_mean_size": 4.0, "mean_absolute_difference_in_changes_between_members_as_percent_of_their_mean_size": 8.4}, "PBE0-D3(BJ) against ωB97M-V": {"on_each_member's_sign": {"agree": 6, "disagree": 0}, "on_each_pair's_order": {"agree": 14, "disagree": 0, "too_close_to_tell": 1}, "mean_difference": -4.73, "mean_absolute_difference_as_percent_of_the_mean_size": 3.2, "mean_absolute_difference_in_changes_between_members_as_percent_of_their_mean_size": 4.0}, "r²SCAN-D4 against ωB97M-V": {"on_each_member's_sign": {"agree": 6, "disagree": 0}, "on_each_pair's_order": {"agree": 14, "disagree": 0, "too_close_to_tell": 1}, "mean_difference": -22.7, "mean_absolute_difference_as_percent_of_the_mean_size": 13.5, "mean_absolute_difference_in_changes_between_members_as_percent_of_their_mean_size": 8.8}}}, {"quantity": "the enthalpy of the fastest path's highest saddle over the free reactants at 298 K, in kJ/mol", "methods_and_checks": ["Single points in def2-TZVPD in PySCF, on ωB97X-D3(BJ) structures (or in a few cases ωB97X-V's) that the learned potential OrbMol-v2 proposed, with harmonic thermal terms. Each is one reaction of free molecules in the gas, which was listed by rule, and the pair may react faster in another way. Against measurements on small molecules, ωB97M-V missed three of our five marks. Its reaction enthalpies are off by 7 kJ/mol on average (8%) in 27 cases with no transition metal, which passed, and by 20 (24%) in 14 with one, which missed. Its 16 rates of abstraction are off threefold on average, which passed. Its 12 other rates are off twentyfold, and their changes between like cases by 106%, which missed. The worst are its only two of transition metals: Ti(NMe2)4 with NH3 is ten million times too slow, for no known reason, and Fe(CO)4 with H2, which changes spin, 20,000 times too fast. Its 20 activation energies are off by 7 kJ/mol (42%), which missed. In that order CCSD(T), which lacks that Ti case, is off by 6%, 16%, elevenfold, eightfold and 21%. Four more cases have no calculated rate. Nearly all the rates are of silanes and germanes, and none is of Mo, W, Ru, Rh or Ir, nor of an exchange between centres, a silylation, an addition to an oxo or a transfer of O."], "members": [{"member": "Ir(MeCp)(chd) + CH3OH → Ir(CH3O)(chd) + MeCpH (MeCp is methylcyclopentadienyl, C6H7) (chd is 1,3-cyclohexadiene, C6H8)", "ωB97M-V": 146.6, "PW6B95-D3(BJ)": 147.3, "PBE0-D3(BJ)": 130.3, "r²SCAN-D4": 104.6}, {"member": "Ir(MeCp)(cod) + CH3OH → Ir(CH3O)(cod) + MeCpH (MeCp is methylcyclopentadienyl, C6H7) (cod is 1,5-cyclooctadiene, C8H12)", "note": "Its own record has doubts.", "ωB97M-V": 113.1, "PW6B95-D3(BJ)": 110.6, "PBE0-D3(BJ)": 98.7, "r²SCAN-D4": 70.9}, {"member": "Pt(MeCp)(CH3)3 + CH3OH → Pt(CH3O)(CH3)3 + MeCpH (MeCp is methylcyclopentadienyl, C6H7)", "ωB97M-V": 86.8, "PW6B95-D3(BJ)": 88.2, "PBE0-D3(BJ)": 74.5, "r²SCAN-D4": 51.9}, {"member": "Rh(MeCp)(chd) + CH3OH → Rh(CH3O)(chd) + MeCpH (MeCp is methylcyclopentadienyl, C6H7) (chd is 1,3-cyclohexadiene, C6H8)", "ωB97M-V": 134.2, "PW6B95-D3(BJ)": 138.1, "PBE0-D3(BJ)": 122.8, "r²SCAN-D4": 102.9}, {"member": "Ru(MeCp)2 + CH3OH → Ru(CH3O)(MeCp) + MeCpH (MeCp is methylcyclopentadienyl, C6H7)", "ωB97M-V": 199.9, "PW6B95-D3(BJ)": 200.9, "PBE0-D3(BJ)": 187.0, "r²SCAN-D4": 158.6}, {"member": "Sc(MeCp)3 + CH3OH → Sc(CH3O)(MeCp)2 + MeCpH (MeCp is methylcyclopentadienyl, C6H7)", "note": "Its own record has doubts.", "ωB97M-V": -31.5, "PW6B95-D3(BJ)": -19.5, "PBE0-D3(BJ)": -36.4, "r²SCAN-D4": -48.7}], "agreement": {"margin": 4.0, "all methods": {"on_each_member's_sign": {"agree": 6, "disagree": 0}, "on_each_pair's_order": {"agree": 14, "disagree": 0, "too_close_to_tell": 1}}, "PW6B95-D3(BJ) against ωB97M-V": {"on_each_member's_sign": {"agree": 6, "disagree": 0}, "on_each_pair's_order": {"agree": 15, "disagree": 0}, "mean_difference": 2.75, "mean_absolute_difference_as_percent_of_the_mean_size": 3.0, "mean_absolute_difference_in_changes_between_members_as_percent_of_their_mean_size": 6.1}, "PBE0-D3(BJ) against ωB97M-V": {"on_each_member's_sign": {"agree": 6, "disagree": 0}, "on_each_pair's_order": {"agree": 15, "disagree": 0}, "mean_difference": -12.0, "mean_absolute_difference_as_percent_of_the_mean_size": 10.1, "mean_absolute_difference_in_changes_between_members_as_percent_of_their_mean_size": 4.9}, "r²SCAN-D4 against ωB97M-V": {"on_each_member's_sign": {"agree": 6, "disagree": 0}, "on_each_pair's_order": {"agree": 14, "disagree": 0, "too_close_to_tell": 1}, "mean_difference": -34.8, "mean_absolute_difference_as_percent_of_the_mean_size": 29.3, "mean_absolute_difference_in_changes_between_members_as_percent_of_their_mean_size": 12.0}}}]}